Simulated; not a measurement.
{"series": "Pairs of Zn on a site of In with a defect on a site of In in bixbyite In2O3, at the charge -2", "what_changes": "the partner", "about": "These values are gathered from the members' own records, and the series may have further members that aren't given here. A pair of members is compared in the methods that have both. The methods disagree on it if two put it in opposite orders, each by more than any stated margin, and it's otherwise too close to tell if one is within that margin. Signs are counted likewise. A percentage is null where the mean size is within the margin. Agreement between methods doesn't show that they're right.", "quantities": [{"quantity": "the relaxation volume with the Fermi level tied to the valence band's edge, in Å³", "methods_and_checks": ["Plane-wave PAW DFT, from supercells' stresses, with each method on its own lattice. Against measurements, and as a share of their mean size, HSE06 missed the volumes of 12 dopants in Si, Ge, GaAs and diamond by 20% on average, the pressure shifts of 16 levels in Si, Ge, GaAs and InP by 19%, and the traceless dipoles of 6 defects in Si and diamond by 26%, with every clear sign right. Most of those levels' shifts are largely the band's own. No other host was checked, and so no oxide or nitride."], "members": [{"member": "Mg on a site of In", "note": "In the search this pair lay above its separated parts at every Fermi level, so it isn't bound, and would last only while they can't move.", "HSE06": -5.7, "DD-r²SCAN": -6.0, "r²SCAN": -7.0}, {"member": "Zn on a site of In", "note": "In the search this pair lay above its separated parts at every Fermi level, so it isn't bound, and would last only while they can't move.", "HSE06": -5.0, "DD-r²SCAN": -5.4, "r²SCAN": -6.5}], "agreement": {"margin": 0.7, "all methods": {"on_each_member's_sign": {"agree": 2, "disagree": 0}, "on_each_pair's_order": {"agree": 0, "disagree": 0, "too_close_to_tell": 1}}, "DD-r²SCAN against HSE06": {"on_each_member's_sign": {"agree": 2, "disagree": 0}, "on_each_pair's_order": {"agree": 0, "disagree": 0, "too_close_to_tell": 1}, "mean_difference": -0.35, "mean_absolute_difference_as_percent_of_the_mean_size": 6.5, "mean_absolute_difference_in_changes_between_members_as_percent_of_their_mean_size": 14.3}, "r²SCAN against HSE06": {"on_each_member's_sign": {"agree": 2, "disagree": 0}, "on_each_pair's_order": {"agree": 0, "disagree": 0, "too_close_to_tell": 1}, "mean_difference": -1.4, "mean_absolute_difference_as_percent_of_the_mean_size": 26.2, "mean_absolute_difference_in_changes_between_members_as_percent_of_their_mean_size": 28.6}}}]}